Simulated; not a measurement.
{"property": "ideal tensile strength", "host": "MgO", "host_structure": "rock-salt", "load": "tension along [1 1 0]", "series": ["Ideal strengths of rock-salt MgO", "The ideal strength of rock-salt crystals in tension along [1 1 0]"], "definition": "The crystal is stretched along [1 1 0], which is z, with its atoms and the other five stresses relaxed. The x axis is along [0 0 1]. The ideal strength is the first peak of the true stress against the engineering strain, along a path that keeps the cell's periodicity and the symmetry that the load leaves. It is an upper bound for a crystal with no defects, and real ones usually fail far below it.", "method": "r²SCAN, PBEsol and RPBE each relaxed the crystal and followed its own path, in VASP 6.6.1 (a patched build), in a cell of 2 atoms with 1,000 k-points and Gaussian smearing of 0.07 eV. All values are from plane waves to 600 eV and the PAW datasets Mg and O_GW_new. Stresses were corrected for the basis's Pulay stress. An optimiser of ours relaxed whatever the load's symmetry leaves free, until what was left should change the stress by about 1% or 0.02 GPa, though a point, even the peak, can be some 6% high where the crystal is about to give way. The highest point was then nudged, within that symmetry, and relaxed again more tightly. A fall of under 2% or 0.03 GPa isn't counted as a peak. The peak is the highest calculated point, so its strain can be off by half a step, and its stress can be about 2% low. HSE06 is a single point at r²SCAN's peak, on 343 k-points. Its stress is the slope of its energy along that path, with r²SCAN's change to the finer mesh added, so it only estimates its own peak. The runs had no spin. r²SCAN's path was tested near its highest stress, and further back if it was unstable there. The test took the phonons by finite displacements (Phonopy), at the 16 wavevectors of a supercell of 32 atoms with 27 k-points, and long waves in every direction from the elastic constants under that stress. It misses instabilities at other wavevectors, and any that has healed by that strain. Wavevectors are in the conventional cell's reciprocal vectors. A long wave's stiffness isn't given where a phonon at Γ is imaginary. Gaps are those on the k-mesh. There is no spin–orbit coupling, zero-point motion or temperature.", "known_errors": "On the cases calculated so far, the main method missed its check against published measurements, most of them taken from abstracts or at second hand: the limit in tension should be at least the strength of the best whiskers, nanowires and sheets, and was 2.4 times that at the median of 31 axes. But it was over 10% below in 5, mostly fcc metals along [1 1 0], whose measurements are themselves doubtful. Over all, the order was right in 84% of the pairs whose measurements differ by over 30%. In a sample of cases, a finer k-mesh with less smearing moved most peaks by under 1%, but several metals' by up to 7%. Where a curve pauses, the mesh can also decide whether that pause counts as the first peak, and so change the value severalfold. Single points in a second code, our DFT code, on the same structures gave most peak stresses within 2%, and all over 1 GPa within 6%. Where PBEsol's peak was estimated in the same way as HSE06's, as a test, it missed that functional's own by 1% at the median, but by over 10% in a few cases.", "peak_stress_GPa": {"r2SCAN": 35.1, "PBEsol": 32.6, "RPBE": 26.8, "HSE06": 34.1}, "agreement": "The methods span 8.3 GPa, or 26% of their mean size.", "strain_at_the_peak_percent": {"r2SCAN": 27.5, "PBEsol": 27.5, "RPBE": 25.0}, "how_the_path_ends": {"r2SCAN, PBEsol and RPBE": "The stress passes through a smooth peak."}, "earlier_instability": "In r²SCAN the path becomes unstable at about 15.3% strain and 30.6 GPa, which is 87% of its highest stress, by a soft phonon at Γ. Beyond that the crystal would leave this path. It may fail there, or turn into a less symmetric form that carries more, which wasn't followed.", "peak_stress_over_modulus_under_this_load_r2SCAN": 0.104, "unstrained_crystal": {"space_group": "Fm-3m (225)", "conventional_cell_to_which_the_indices_refer": {"r2SCAN": {"a_ang": 4.195}, "PBEsol": {"a_ang": 4.211}, "RPBE": {"a_ang": 4.29}}, "modulus_under_this_load_from_the_elastic_constants_r2SCAN_GPa": 337, "the_same_from_a_parabola_through_the_path's_first_three_points_r2SCAN_GPa": 336, "structure_r2SCAN": {"cell_ang": [[2.098, -1.483, 1.483], [2.098, 1.483, 1.483], [0.0, 0.0, 2.966]], "atoms_ang": ["Mg 0.000 0.000 0.000", "O 2.098 0.000 2.966"]}}, "path_r2SCAN": {"columns": ["strain_percent", "stress_GPa", "energy_meV_per_atom", "volume_change_percent", "strain_along_x_percent", "strain_along_y_percent", "the_Mg–O_bond_that_stretches_most_ang", "gap_eV"], "rows": ["0.0 | 0.0 | 0.0 | 0.0 | 0.0 | 0.0 | 2.098 | 5.73", "1.0 | 3.26 | 1.0 | 0.7 | -0.3 | 0.0 | 2.108 | 5.62", "2.5 | 7.76 | 5.7 | 1.6 | -0.7 | -0.1 | 2.123 | 5.44", "5.0 | 14.3 | 21.5 | 3.4 | -1.5 | -0.1 | 2.15 | 5.15", "7.5 | 19.7 | 45.7 | 5.1 | -2.2 | 0.0 | 2.178 | 4.86", "10.0 | 24.1 | 76.6 | 7.0 | -2.9 | 0.2 | 2.207 | 4.57", "12.5 | 27.6 | 112.8 | 8.9 | -3.6 | 0.4 | 2.237 | 4.29", "15.0 | 30.3 | 153.2 | 10.9 | -4.3 | 0.7 | 2.267 | 4.02", "17.5 | 32.3 | 196.7 | 13.0 | -4.9 | 1.1 | 2.299 | 3.76", "20.0 | 33.6 | 242.4 | 15.1 | -5.5 | 1.5 | 2.331 | 3.53", "22.5 | 34.6 | 289.6 | 17.3 | -6.0 | 1.9 | 2.364 | 3.3", "25.0 | 35.0 | 337.6 | 19.6 | -6.6 | 2.4 | 2.397 | 3.09", "27.5 | 35.1 | 386.0 | 21.9 | -7.1 | 2.9 | 2.431 | 2.9", "30.0 | 34.9 | 434.3 | 24.4 | -7.6 | 3.5 | 2.465 | 2.72", "32.5 | 34.4 | 482.1 | 27.0 | -8.0 | 4.1 | 2.499 | 2.56"]}, "tests_of_stability_r2SCAN": {"columns": ["strain_percent", "lowest_phonon", "stiffness_of_the_softest_long_wave_GPa"], "rows": ["15.0 | 1.58 THz at Γ | 8.8", "17.5 | 3.98i THz at Γ | –", "20.0 | 5.68i THz at Γ | –", "22.5 | 6.81i THz at Γ | –"]}, "path_PBEsol_strain_percent_and_stress_GPa": "0.0 0.0; 1.0 3.02; 2.5 7.17; 5.0 13.2; 7.5 18.2; 10.0 22.2; 12.5 25.5; 15.0 28.0; 17.5 29.8; 20.0 31.1; 22.5 32.0; 25.0 32.5; 27.5 32.6; 30.0 32.4; 32.5 32.0; 35.0 31.5", "path_RPBE_strain_percent_and_stress_GPa": "0.0 0.01; 1.0 2.66; 2.5 6.29; 5.0 11.5; 7.5 15.7; 10.0 19.1; 12.5 21.7; 15.0 23.7; 17.5 25.1; 20.0 26.1; 22.5 26.6; 25.0 26.8; 27.5 26.7; 30.0 26.5; 32.5 26.0", "at_the_highest_stress_r2SCAN": {"space_group": "Immm (71)", "stresses_xx_yy_zz_yz_xz_xy_GPa_tension_positive": [-0.02, -0.04, 35.1, 0.0, 0.0, 0.0], "bonds_in_the_cell_with_their_lengths_unstrained_and_here_ang": ["4 Mg–O: 2.10 to 2.43", "2 Mg–O: 2.10 to 1.95"], "structure": {"cell_ang": [[1.949, -1.527, 1.891], [1.949, 1.527, 1.891], [0.0, 0.0, 3.782]], "atoms_ang": ["Mg 0.000 0.000 0.000", "O 1.949 0.000 3.782"]}}, "gaps_there_on_HSE06's_mesh_eV": {"HSE06": 3.64, "r2SCAN": 2.9}, "run_times": ["r²SCAN relaxation of the crystal, in VASP (2 atoms): 50 s on 16 vCPUs (AMD EPYC).", "r²SCAN relaxations along the path, in VASP (2 atoms): 255 s on 16 vCPUs (AMD EPYC).", "HSE06 single point at the peak, in VASP (2 atoms): 309 s on 32 vCPUs (AMD EPYC).", "r²SCAN single point at the peak, in VASP (2 atoms): 22 s on 16 vCPUs (Intel Xeon).", "r²SCAN phonons and stiffness of the unstrained crystal, in VASP (32 atoms): 373 s on 32 vCPUs (AMD EPYC).", "r²SCAN phonons and stiffness of the strained crystal, in VASP, 4 runs (32 atoms): 237 to 261 s each on 32 vCPUs (AMD EPYC, Intel Xeon).", "PBEsol relaxation of the crystal, in VASP (2 atoms): 9 s on 16 vCPUs (AMD EPYC).", "PBEsol relaxations along the path, in VASP (2 atoms): 102 s on 16 vCPUs (AMD EPYC).", "RPBE relaxation of the crystal, in VASP (2 atoms): 10 s on 16 vCPUs (AMD EPYC).", "RPBE relaxations along the path, in VASP (2 atoms): 104 s on 16 vCPUs (AMD EPYC)."]}